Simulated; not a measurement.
{"material": "R-3m GaGeTe(0001) on Fm-3m Li₂Te(111)", "family": "junctions of semiconductors and insulators", "design": {"substrate": "Li2Te", "film": "GaGeTe", "fit": 1}, "method": "One abrupt interface between two stoichiometric slabs in vacuum, at 0 K, with the film strained to the substrate. Indices are on the axes of each space group's standard setting. Each crystal was relaxed beforehand in r²SCAN+rVV10 in VASP. The learned potential PET-MAD ranked its faces and endings, and with D3 chose the arrangement, and but for magnetic metals and some other magnets set the film's thinning and inner displacements and each slab's far face, which DFT holds as they are. r²SCAN+rVV10 in our DFT code (PAW, 480 eV, dipole correction) relaxed up to 6 Å on each side of the interface, and the same atoms of each slab alone, for up to three pairs of endings. The values are those of the pair with the highest work of separation less the cost of its two cuts, which is the potential's less what the bare slabs gain in DFT. Band edges are those of the unstrained bulk crystals in HSE06, plus any spin–orbit shift from r²SCAN in VASP, lined up by the atoms' potentials in each slab's middle, and followed to the interface along any field there.", "check_against_measurements": {"summary": "The valence offsets were compared with published measurements on 103 pairs, whatever face was measured, and the conduction offsets on 40, many of them derived from measured gaps. They were 0.91 and 0.93 eV off (root mean square). Half of the valence offsets were within 0.38 eV, but 19 missed by over 1 eV, and the worst by 3.9 eV. Sorted afterwards, those with a face that is said to be made neutral by a partly filled plane, or with a warning of a field, did no better than predicting no change, and those with a gap of over 6 eV were about 1.2 eV off. The work and the dipole are unchecked. About a fifth of the library was added after this comparison: most of its magnets, ordered alloys and semimetals, every crystal of over 24 atoms, and those with Pr, Nd or a noble gas.", "properties": {"valence offset": {"bar": "missed, with a mean error in a change of 0.92 eV, against a bar of 0.35 and 1.76 for predicting no change", "least_change_taken_as_resolved": "0.95 eV"}, "conduction offset": {"bar": "missed, with a mean error in a change of 0.70 eV, against a bar of 0.35 and 1.42 for predicting no change", "least_change_taken_as_resolved": "0.95 eV"}}}, "known_limit": "Our DFT code often warns that a k-mesh, which is shifted off Γ, lacks the crystal's symmetry. For 107 bulk crystals with that warning, the HSE06 gaps were within 0.1 eV of VASP's. Its effect on the slabs is untested.", "warnings": ["Spin–orbit coupling may close or invert GaGeTe's gap, which these edges don't allow for, so they may be out by a few tenths of an eV.", "Nothing tests how far the two crystals would react in time, or whether this interface could be grown. Other faces, endings or oxygen contents can give very different values."], "substrate": {"formula": "Li2Te", "space_group": "Fm-3m", "lattice_lengths_A": [6.484, 6.484, 6.484], "face": "(111)", "cells_in_the_ending": 1, "outer_planes_before_relaxing": "Li, Te at 0.9 Å, Li at 1.9 Å", "on_the_relaxed_bare_face": "each element's outermost atom lies at a depth of 0.0 Å for Li and 0.7 Å for Te", "hse06_gap_eV": 2.92, "r2scan_rvv10_gap_without_spin_orbit_coupling_eV": 2.86, "spin_orbit_coupling_included": true, "bare_ionisation_energy_eV": 4.58, "bare_electron_affinity_eV": 1.66}, "film": {"formula": "GaGeTe", "space_group": "R-3m", "lattice_lengths_A": [4.054, 4.054, 35.182], "face": "(0001)", "cells_in_the_ending": 1, "outer_planes_before_relaxing": "Te, Ga at 1.3 Å", "on_the_relaxed_bare_face": "each element's outermost atom lies at a depth of 0.0 Å for Te, 1.3 Å for Ga and 3.7 Å for Ge", "note": "The lattice lengths are the unstrained crystal's, and the bare levels the strained film's.", "hse06_gap_eV": 0.8, "r2scan_rvv10_gap_without_spin_orbit_coupling_eV": 0.51, "spin_orbit_coupling_included": true, "bare_ionisation_energy_eV": 4.54, "bare_electron_affinity_eV": 3.74}, "fit": "4 cells of GaGeTe(0001) on 3 of Li₂Te(111), with [11-20] along [1-21], in 54.6 Å² and 93 atoms; the film is strained by −2.1% and −2.1% in the plane and +1.2% along its normal", "values": {"valence_offset_eV": 0.05, "conduction_offset_eV": -2.07, "work_of_separation_J_per_m2": 0.22, "shortest_distance_across_A": 3.3, "interface_dipole_eV": 0.01, "alignment": "between types I and II, as the two valence edges are nearly level"}, "standard_errors": {}, "definitions": {"valence_offset_eV": "The film's valence edge less the substrate's.", "conduction_offset_eV": "The film's conduction edge less the substrate's.", "work_of_separation_J_per_m2": "The energy to part the interface into two relaxed slabs, with the film still strained.", "shortest_distance_across_A": "The shortest distance between an atom of the substrate and one of the film.", "interface_dipole_eV": "How far joining raises the film's levels against the substrate's, from where a common vacuum level puts them."}, "search": ["the learned potential PET-MAD, with D3's dispersion, relaxed 32 placings, and has a work of separation of 0.27 J/m² for this one", "Li₂Te ends, before relaxing and in one cell of its face, in Li, Te at 0.9 Å, Li at 1.9 Å", "GaGeTe ends, before relaxing and in one cell of its face, in Te, Ga at 1.3 Å"], "other_endings": [], "bonding": "shortest distance across 3.30 Å (Te–Li, the film's atom first); contacts within 1.17 times their covalent radii and 0.7 Å of both atoms' shortest: none", "structure": {"cell_A": [[0.0, 7.941, 0.0], [-6.877, -3.971, 0.0], [0.0, 0.0, 53.76]], "symbols": "Li Te Li Li Te Li Li Te Li Li Te Li Li Te Li Li Te Li Li Te Li Li Te Li Li Te Li Li Te Li Li Te Li Li Te Li Li Te Li Li Te Li Li Te Li Te Ga Ge Ge Ga Te Te Ga Ge Ge Ga Te Te Ga Ge Ge Ga Te Te Ga Ge Ge Ga Te Te Ga Ge Ge Ga Te Te Ga Ge Ge Ga Te Te Ga Ge Ge Ga Te Te Ga Ge Ge Ga Te", "substrate_atoms": 45, "positions_from_the_learned_potential_A": [[-2.29, 1.33, 7.1], [-4.58, 2.65, 7.77], [-6.87, -3.97, 8.73], [-4.59, 2.65, 10.58], [0.0, 7.94, 11.52], [-2.29, 1.32, 12.45], [0.0, 7.94, 14.32], [-2.29, 1.32, 15.26], [-4.58, 2.65, 16.2], [-2.29, 1.32, 18.07], [-4.58, 2.64, 18.96], [-0.0, 0.0, 19.9], [-4.59, 2.65, 21.77], [-4.58, 0.0, 22.69], [-2.32, 1.35, 23.53], [-4.58, 5.3, 7.1], [-6.87, -1.32, 7.77], [-2.29, 3.98, 8.73], [-0.0, 2.65, 10.58], [-2.29, 3.97, 11.52], [-4.58, -2.65, 12.45], [-2.29, 3.97, 14.32], [-4.58, 5.29, 15.26], [0.0, 2.65, 16.2], [-4.58, 5.29, 18.07], [-0.0, 2.65, 18.96], [-2.29, 3.97, 19.93], [-0.0, 2.65, 21.77], [-0.0, 0.0, 22.64], [-4.57, -2.63, 23.5], [-6.87, 1.33, 7.1], [-2.29, 6.62, 7.77], [-4.58, 0.0, 8.73], [-2.29, 6.62, 10.58], [-4.58, -0.0, 11.52], [-0.0, 5.29, 12.45], [-4.58, -0.0, 14.32], [0.0, 5.29, 15.26], [-2.29, 6.62, 16.2], [0.0, 5.29, 18.07], [-2.3, -1.33, 18.96], [-4.59, 0.0, 19.92], [-2.29, -1.32, 21.77], [-2.29, 3.98, 22.69], [-6.88, 1.3, 23.53], [-4.48, 0.12, 46.66], [-2.18, 0.12, 45.36], [-2.19, 0.11, 42.94], [-3.33, 2.1, 42.1], [-3.33, 2.1, 39.68], [-1.04, 2.1, 38.38], [-3.34, 2.1, 34.77], [-4.48, 4.09, 33.47], [-1.04, 2.1, 31.05], [-2.19, 0.11, 30.22], [-2.19, 0.11, 27.8], [-3.32, 2.09, 26.48], [-4.48, 4.09, 46.66], [-2.18, 4.09, 45.36], [-2.19, 4.08, 42.94], [-3.33, -1.87, 42.1], [-3.33, -1.87, 39.68], [-1.04, 6.08, 38.38], [-3.34, -1.87, 34.77], [-4.48, 0.12, 33.47], [-1.04, 6.07, 31.05], [-2.19, 4.09, 30.2], [-2.19, 4.09, 27.78], [-3.34, -1.87, 26.47], [-1.04, 2.1, 46.66], [-5.62, -1.87, 45.36], [-5.63, -1.87, 42.94], [-6.77, 0.12, 42.1], [-6.77, 0.12, 39.68], [-4.48, 0.12, 38.38], [-6.77, 0.12, 34.77], [-1.04, 6.07, 33.47], [-4.48, 0.12, 31.05], [-5.63, -1.86, 30.22], [-5.62, -1.86, 27.8], [-6.78, 0.13, 26.48], [-1.04, 6.07, 46.66], [-5.62, 2.1, 45.36], [-5.63, 2.1, 42.94], [-6.77, -3.86, 42.1], [-6.77, -3.85, 39.68], [-4.48, 4.09, 38.38], [-6.77, -3.85, 34.77], [-1.04, 2.1, 33.47], [-4.48, 4.09, 31.05], [-5.62, 2.1, 30.22], [-5.62, 2.09, 27.8], [-6.77, -3.85, 26.53]], "relaxed_positions_A": [[-2.29, 1.33, 7.1], [-4.58, 2.65, 7.77], [-6.87, -3.97, 8.73], [-4.59, 2.65, 10.58], [0.0, 7.94, 11.52], [-2.29, 1.32, 12.45], [0.0, 7.94, 14.32], [-2.29, 1.32, 15.26], [-4.58, 2.65, 16.2], [-2.29, 1.32, 18.07], [-4.58, 2.64, 18.98], [-0.0, -0.0, 19.91], [-4.58, 2.64, 21.76], [-4.58, 0.0, 22.76], [-2.3, 1.33, 23.47], [-4.58, 5.3, 7.1], [-6.87, -1.32, 7.77], [-2.29, 3.98, 8.73], [-0.0, 2.65, 10.58], [-2.29, 3.97, 11.52], [-4.58, -2.65, 12.45], [-2.29, 3.97, 14.32], [-4.58, 5.29, 15.26], [0.0, 2.65, 16.2], [-4.58, 5.29, 18.07], [0.0, 2.65, 18.98], [-2.29, 3.97, 19.94], [-0.0, 2.65, 21.76], [-0.01, -0.0, 22.69], [-4.58, -2.65, 23.46], [-6.87, 1.33, 7.1], [-2.29, 6.62, 7.77], [-4.58, 0.0, 8.73], [-2.29, 6.62, 10.58], [-4.58, 0.0, 11.52], [0.0, 5.29, 12.45], [-4.58, 0.0, 14.32], [0.0, 5.29, 15.26], [-2.29, 6.62, 16.2], [0.0, 5.29, 18.07], [-2.3, -1.33, 18.98], [-4.58, -0.0, 19.94], [-2.3, -1.32, 21.76], [-2.29, 3.97, 22.75], [-6.88, 1.31, 23.48], [-4.46, 0.13, 46.74], [-2.17, 0.13, 45.44], [-2.18, 0.13, 43.02], [-3.32, 2.11, 42.17], [-3.32, 2.12, 39.75], [-1.03, 2.12, 38.46], [-3.32, 2.11, 34.85], [-4.47, 4.1, 33.55], [-1.03, 2.11, 31.13], [-2.18, 0.12, 30.3], [-2.2, 0.11, 27.88], [-3.33, 2.09, 26.56], [-4.46, 4.1, 46.74], [-2.17, 4.1, 45.44], [-2.18, 4.1, 43.02], [-3.32, -1.86, 42.17], [-3.32, -1.85, 39.75], [-1.03, 6.09, 38.46], [-3.32, -1.86, 34.85], [-4.47, 0.13, 33.55], [-1.03, 6.08, 31.13], [-2.18, 4.1, 30.29], [-2.19, 4.08, 27.86], [-3.34, -1.88, 26.55], [-1.03, 2.11, 46.74], [-5.61, -1.86, 45.44], [-5.62, -1.86, 43.02], [-6.76, 0.13, 42.17], [-6.76, 0.13, 39.75], [-4.47, 0.13, 38.46], [-6.76, 0.13, 34.85], [-1.03, 6.09, 33.55], [-4.47, 0.13, 31.13], [-5.62, -1.85, 30.3], [-5.61, -1.86, 27.88], [-6.77, 0.12, 26.56], [-1.03, 6.08, 46.74], [-5.61, 2.11, 45.44], [-5.62, 2.11, 43.02], [-6.76, -3.84, 42.17], [-6.76, -3.84, 39.75], [-4.47, 4.1, 38.46], [-6.76, -3.84, 34.85], [-1.03, 2.11, 33.55], [-4.47, 4.1, 31.13], [-5.61, 2.11, 30.3], [-5.62, 2.08, 27.88], [-6.77, -3.85, 26.62]], "largest_force_eV_per_A": 0.019}, "run_times": ["structure search with the learned potential PET-MAD and D3 (93 atoms): 115 s on 16 vCPUs (AMD EPYC).", "r²SCAN+rVV10 potentials and edges of a bulk crystal in our DFT code, 2 runs (3 to 6 atoms): 5 s each on 16 vCPUs (AMD EPYC).", "HSE06 band edges of a bulk crystal in our DFT code, 2 runs (3 to 6 atoms): 6 to 15 s each on 16 vCPUs (AMD EPYC, Intel Xeon).", "r²SCAN+rVV10 relaxation of a slab in our DFT code, 3 runs (45 to 93 atoms): 30 to 379 s each on 16 vCPUs (Intel Xeon).", "r²SCAN+rVV10 single point of a slab in our DFT code, 3 runs (45 to 93 atoms): 18 to 191 s each on 16 vCPUs (AMD EPYC, Intel Xeon)."]}